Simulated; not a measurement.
{"formula": "Hf3Si", "space_group": "Pm-3n", "property": "Bader charges", "method": {"name": "r²SCAN, with Bader's analysis of the density", "program": "our DFT code", "known_error": "In our tests on over 100 crystals, our DFT code's and VASP's mean charges of an element differed by 0.01 e in the median, and by about 0.3 e at most, in perchlorates, where our DFT code's match a calculation with all the electrons."}, "notes": ["A Bader charge is not an oxidation state: in a salt it's usually smaller, and in an alloy it also counts how the atoms share the space.", "Our own script averages the atoms' charges, and gives any maximum of the density on a bond between two like atoms of a non-metal or metalloid to those atoms.", "Electrons between the atoms, as in an electride, count as an atom's unless the density has a maximum there.", "The values leave out spin–orbit coupling."], "caution": "The crystal's structure or ground state is in some doubt; see the notes after the results.", "values": {"mean_charges_e": {"Hf": 0.59, "Si": -1.78}, "mean_basin_volumes_Å3": {"Hf": 17.8, "Si": 24.1}}, "structure": {"cell": {"a": 5.372}, "sites": [["Hf", "6c", 0.25, 0, 0.5], ["Si", "2a", 0, 0, 0]], "relaxed_in": "r²SCAN", "starting_structure": "a guess, made by putting other elements into a known structure and scaling its cell"}, "ground_state": {"method": "r²SCAN", "program": "our DFT code", "energy_above_hull_meV_per_atom": 352, "magnetic_order": "none"}, "notes_on_the_results": {"notes": ["The remaining notes are on the crystal's structure and ground state.", "Another structure of this formula, one built by analogy with a form of Hf₃Ge, in space group P4_2/n, lies 313 meV per atom below the crystal."]}, "run_times": {"this_property": ["Our DFT code, r²SCAN single point with Bader charges (8 atoms, 9×9×9 k-mesh): 19 s on 4 vCPUs (AMD EPYC)."]}}